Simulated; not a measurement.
{"property": "how strain changes a point defect's energies", "host": "4H-SiC", "formula": "SiC", "defect": "Si on a site of C paired with vanadium on a site of Si", "symbol": "Si_C–V_Si", "method": "Plane-wave PAW DFT, in a supercell of 400 sites with one k-point at Γ, Gaussian smearing of 0.01 eV and no symmetry, at 0 K and without vibrations, dispersion or spin–orbit coupling. Each charge starts from its own lowest site, structure and spin, which a search of many sites, rebonded shapes and random moves had found in r²SCAN and HSE06, without strain and with an older build. HSE06 relaxed the atoms to 0.005 eV/Å without strain, and to 0.01 at each strain of the series. DD-r²SCAN and r²SCAN each moved the atoms again, without strain. Each method has its own lattice and elastic constants, and its cutoff's middle is 390 eV in HSE06, 450 eV in DD-r²SCAN and 450 eV in r²SCAN. DD-r²SCAN is a dielectric-dependent global hybrid on r²SCAN, whose 15.1% of exact exchange is the inverse of r²SCAN's optical permittivity. G₀W₀ gives only the slope of the host's gap, on r²SCAN's orbitals and lattice and among 6×6×2 k-points. Each relaxed cell was searched for lower electronic states, with an open shell's net spin held. A strained one starts from the unstrained structure and magnetic order, so another form may come lower under strain. Dipoles come from the stress less the perfect supercell's, averaged over the defect's own symmetry. Charged formation energies have Kumagai and Oba's correction, with r²SCAN's static permittivity and its slope in the strain. Their dipoles take the band edge's own slope, in place of the program's estimated offset.", "known_error": "Against measurements, and as a share of their mean size, HSE06 missed the volumes of 12 dopants in Si, Ge, GaAs and diamond by 20% on average, the pressure shifts of 16 levels in Si, Ge, GaAs and InP by 19%, and the traceless dipoles of 6 defects in Si and diamond by 26%, with every clear sign right. Most of those levels' shifts are largely the band's own. No other host was checked, and so no oxide or nitride.", "definitions": "Strain and stress are positive in tension. The conventional cell's a lies along x and its b in the plane of x and y, and tensors are listed as xx, yy, zz, yz, xz and xy. The elastic dipole is minus the formation energy's slope in the strain, with the atoms' chemical potentials fixed. The relaxation volume is that energy's slope in the pressure, where 1 Å³ is 6.24 meV/GPa. It's the crystal's change of volume at a fixed number of sites. An atom's listed neighbours are only its nearest, and may leave out bonds that are over about a tenth longer. A charged defect's values depend on where its electrons go, and have the Fermi level tied to the valence band's top unless they name the conduction band. Where a strain splits either edge, dipoles and slopes take its mean, while the series takes the highest valence state and the lowest conduction one. Under biaxial strain the crystal is a film on the named plane with a free face, and under uniaxial stress a bar along the named direction with free sides, both by linear elasticity. Slopes are for the printed orientation under each equivalent plane or direction. The series takes at each sign the one that lowers the energy most, as if the defect could turn. Each charge is oriented and turned by itself, so the difference of two charges' printed slopes needn't be a level's. The values hold only for the printed form and its copies under the host's symmetry. Any form on an unlike site or along an unlike bond (basal instead of along c, or the reverse) wasn't strained, though it can lie close in energy and have slopes of the other sign.", "notes": ["By the search it can also take the charge +2 and +3, at which it wasn't strained."], "host_crystal": {"space_group": "P6_3mc", "a_b_c_Å": {"HSE06": [3.073, 3.073, 10.056], "DD-r²SCAN": [3.069, 3.069, 10.048], "r²SCAN": [3.078, 3.078, 10.077]}, "volume_per_atom_Å3": {"HSE06": 10.28, "DD-r²SCAN": 10.25, "r²SCAN": 10.33}, "bulk_modulus_GPa": {"HSE06": 233, "DD-r²SCAN": 235, "r²SCAN": 227}, "elastic_constants_in_HSE06_GPa": {"C11": 528, "C12": 115, "C13": 58, "C33": 577, "C44": 171, "C66": 207}, "band_gap_eV": {"HSE06": 3.15, "DD-r²SCAN": 3.51, "r²SCAN": 2.61}, "gap_under_pressure_meV_per_GPa": {"HSE06": 2.4, "DD-r²SCAN": 3.0, "r²SCAN": 2.2, "G₀W₀": 4.4}, "dipole_to_add_per_unit_charge_for_the_conduction_band_in_HSE06_eV": [-2.6, -2.6, 6.7, 0.0, 0.0, 0.0]}, "states": [{"charge": 1, "net_spin_μB": 0, "structure_in_HSE06": {"point_group_within_0.1_Å": "3m", "in_words": "One V has 3 C at 1.90 Å, 1 Si at 2.29 Å, 1 C at 2.36 Å and 3 Si at 2.63 Å, and lies 0.72 Å from a site of Si, which in the perfect crystal has 4 neighbours at a mean 1.88 Å. One Si has 3 Si at 2.20 Å and 1 V at 2.29 Å, and lies 0.32 Å from a site of C, which in the perfect crystal has 4 neighbours at a mean 1.88 Å.", "nearest_atoms_Å": ["V 0.00 0.00 -1.14", "Si 0.00 0.00 1.15", "C 0.00 -1.90 -1.08", "C 1.65 0.95 -1.08", "C -1.65 0.95 -1.08", "Si -1.71 -0.98 2.12", "Si 0.00 1.97 2.12", "Si 1.71 -0.98 2.12", "C 0.00 0.00 -3.50", "Si 0.00 -1.86 -2.99", "Si 1.61 0.93 -2.99", "Si -1.61 0.93 -2.99"]}, "elastic_dipole_eV": {"HSE06": [28.5, 28.5, 7.2, 0.0, 0.0, 0.0], "DD-r²SCAN": [29.3, 29.3, 7.5, 0.0, 0.0, 0.0], "r²SCAN": [28.8, 28.8, 7.4, 0.0, 0.0, 0.0]}, "relaxation_volume_Å3": {"HSE06": 14.7, "DD-r²SCAN": 15.0, "r²SCAN": 15.3}, "relaxation_volume_with_the_Fermi_level_at_the_conduction_band_Å3": {"HSE06": 15.1, "DD-r²SCAN": 15.5, "r²SCAN": 15.6}, "slopes_of_the_formation_energy": {"meV_per_%_of_biaxial_strain": {"(0 0 1)": {"HSE06": -555, "DD-r²SCAN": -573, "r²SCAN": -563}}, "meV_per_%_of_strain_under_uniaxial_stress": {"[1 0 0], [1 1 0], [0 1 0]": {"HSE06": -220, "DD-r²SCAN": -229, "r²SCAN": -225}}}}, {"charge": 0, "net_spin_μB": 1, "structure_in_HSE06": {"point_group_within_0.04_Å": "m", "in_words": "One V has 3 C at 1.90 to 1.97 Å, 1 Si at 2.28 Å, 1 C at 2.40 Å and 3 Si at 2.61 to 2.67 Å, and lies 0.68 Å from a site of Si, which in the perfect crystal has 4 neighbours at a mean 1.88 Å. One Si has 3 Si at 2.18 to 2.19 Å and 1 V at 2.28 Å, and lies 0.29 Å from a site of C, which in the perfect crystal has 4 neighbours at a mean 1.88 Å. The largest moments, in μB, are 0.88 on V.", "nearest_atoms_Å": ["V -0.02 0.01 -1.14", "Si 0.02 -0.01 1.14", "C -1.67 0.96 -1.13", "C 0.03 -1.96 -1.16", "C 1.72 0.95 -1.16", "Si -1.67 -1.00 2.10", "Si 0.03 1.95 2.10", "Si 1.73 -1.00 2.09", "C 0.04 -0.02 -3.53", "Si -1.58 0.91 -3.03", "Si 0.03 -1.89 -3.01", "Si 1.65 0.92 -3.01"]}, "elastic_dipole_eV": {"HSE06": [29.2, 29.0, 13.8, 0.4, -0.7, -0.1], "DD-r²SCAN": [30.0, 29.9, 14.1, 0.5, -0.8, -0.1], "r²SCAN": [28.9, 28.9, 13.7, 0.4, -0.7, -0.1]}, "relaxation_volume_Å3": {"HSE06": 16.5, "DD-r²SCAN": 16.8, "r²SCAN": 16.8}, "slopes_of_the_formation_energy": {"meV_per_%_of_biaxial_strain": {"(0 0 1)": {"HSE06": -554, "DD-r²SCAN": -574, "r²SCAN": -554}}, "meV_per_%_of_strain_under_uniaxial_stress": {"[1 0 0], [0 1 0]": {"HSE06": -220, "DD-r²SCAN": -230, "r²SCAN": -222}, "[1 1 0]": {"HSE06": -218, "DD-r²SCAN": -227, "r²SCAN": -220}}}}, {"charge": -1, "net_spin_μB": 2, "structure_in_HSE06": {"point_group_within_0.04_Å": "3m", "in_words": "One V has 3 C at 2.00 Å, 1 Si at 2.28 Å, 1 C at 2.41 Å and 3 Si at 2.64 Å, and lies 0.67 Å from a site of Si, which in the perfect crystal has 4 neighbours at a mean 1.88 Å. One Si has 3 Si at 2.17 Å and 1 V at 2.28 Å, and lies 0.28 Å from a site of C, which in the perfect crystal has 4 neighbours at a mean 1.88 Å. The largest moments, in μB, are 1.58 on V.", "nearest_atoms_Å": ["V 0.00 0.00 -1.14", "Si 0.00 0.00 1.14", "C 0.00 -2.00 -1.18", "C 1.73 1.00 -1.18", "C -1.73 1.00 -1.18", "Si -1.69 -0.98 2.09", "Si 0.00 1.96 2.09", "Si 1.69 -0.98 2.09", "C 0.00 0.00 -3.55", "Si 0.00 -1.86 -3.01", "Si 1.61 0.93 -3.01", "Si -1.61 0.93 -3.01"]}, "elastic_dipole_eV": {"HSE06": [29.6, 29.6, 20.3, 0.0, 0.0, 0.0], "DD-r²SCAN": [30.5, 30.5, 20.8, 0.0, 0.0, 0.0], "r²SCAN": [28.8, 28.8, 19.9, 0.0, 0.0, 0.0]}, "relaxation_volume_Å3": {"HSE06": 18.2, "DD-r²SCAN": 18.6, "r²SCAN": 18.2}, "relaxation_volume_with_the_Fermi_level_at_the_conduction_band_Å3": {"HSE06": 17.8, "DD-r²SCAN": 18.1, "r²SCAN": 17.9}, "slopes_of_the_formation_energy": {"meV_per_%_of_biaxial_strain": {"(0 0 1)": {"HSE06": -551, "DD-r²SCAN": -572, "r²SCAN": -541}}, "meV_per_%_of_strain_under_uniaxial_stress": {"[1 0 0], [1 1 0], [0 1 0]": {"HSE06": -218, "DD-r²SCAN": -228, "r²SCAN": -216}}}}], "levels": [{"transition": "(+1/0)", "above_the_valence_band_eV": {"HSE06": 1.38, "DD-r²SCAN": 1.51, "r²SCAN": 1.21}, "growth_of_its_distance_from_the_valence_band_meV_per_GPa": {"HSE06": 11, "DD-r²SCAN": 11, "r²SCAN": 10}, "growth_of_its_distance_from_the_conduction_band_meV_per_GPa": {"HSE06": -9, "DD-r²SCAN": -8, "r²SCAN": -7}}, {"transition": "(0/-1)", "above_the_valence_band_eV": {"HSE06": 2.23, "DD-r²SCAN": 2.35, "r²SCAN": 1.93}, "growth_of_its_distance_from_the_valence_band_meV_per_GPa": {"HSE06": 11, "DD-r²SCAN": 11, "r²SCAN": 9}, "growth_of_its_distance_from_the_conduction_band_meV_per_GPa": {"HSE06": -9, "DD-r²SCAN": -8, "r²SCAN": -7}}], "agreement_of_the_methods": "Each of the defect's volumes and slopes has 3 methods. Of the 16 that aren't close to zero, they agree on every sign, and their range is a median 4% of the largest size. They agree on the order of the charges' volumes.", "series_in_HSE06": {"hydrostatic_pressure": {"volume_change_%": [-1.5, 0.0, 1.5], "pressure_GPa": [3.6, 0.0, -3.38], "band_gap_eV": [3.154, 3.146, 3.137], "charge_+1": {"change_in_formation_energy_meV": [323, 0, -316], "the_same_at_the_conduction_band_meV": [331, 0, -325], "mean_distance_from_V_to_its_3_nearest_C_Å": [1.894, 1.901, 1.908], "mean_distance_from_Si_to_its_3_nearest_Si_Å": [2.192, 2.201, 2.209]}, "charge_0": {"change_in_formation_energy_meV": [363, 0, -355], "mean_distance_from_V_to_its_3_nearest_C_Å": [1.941, 1.949, 1.957], "mean_distance_from_Si_to_its_3_nearest_Si_Å": [2.177, 2.185, 2.193]}, "charge_-1": {"change_in_formation_energy_meV": [400, 0, -393], "mean_distance_from_V_to_its_3_nearest_C_Å": [1.991, 2.001, 2.011], "mean_distance_from_Si_to_its_3_nearest_Si_Å": [2.167, 2.174, 2.182]}, "(+1/0)_above_the_valence_band_eV": [1.424, 1.385, 1.345], "(0/-1)_above_the_valence_band_eV": [2.271, 2.234, 2.196]}, "biaxial_strain_on_(0 0 1)": {"strain_%": [-2.0, -1.0, 0.0, 1.0, 2.0], "stress_GPa": [-13.71, -6.58, 0.0, 6.06, 11.62], "volume_change_per_unit_strain": 1.8, "band_gap_eV": [2.986, 3.073, 3.146, 3.145, 3.042], "rise_of_the_valence_top_beyond_its_mean_slope_meV": [14, 3, 0, 62, 158], "charge_+1": {"change_in_formation_energy_meV": [1147, 565, 0, -487, -926], "the_same_at_the_conduction_band_meV": [987, 492, 0, -488, -1030], "mean_distance_from_V_to_its_3_nearest_C_Å": [1.872, 1.886, 1.901, 1.917, 1.933], "mean_distance_from_Si_to_its_3_nearest_Si_Å": [2.178, 2.189, 2.201, 2.213, 2.226]}, "charge_0": {"change_in_formation_energy_meV": [1125, 559, 0, -550, -1088], "mean_distance_from_V_to_its_3_nearest_C_Å": [1.915, 1.932, 1.949, 1.967, 1.985], "mean_distance_from_Si_to_its_3_nearest_Si_Å": [2.162, 2.173, 2.185, 2.197, 2.21]}, "charge_-1": {"change_in_formation_energy_meV": [1093, 549, 0, -611, -1248], "mean_distance_from_V_to_its_3_nearest_C_Å": [1.963, 1.982, 2.001, 2.021, 2.041], "mean_distance_from_Si_to_its_3_nearest_Si_Å": [2.153, 2.163, 2.174, 2.186, 2.198]}, "(+1/0)_above_the_valence_band_eV": [1.363, 1.379, 1.385, 1.322, 1.223], "(0/-1)_above_the_valence_band_eV": [2.202, 2.224, 2.234, 2.173, 2.074]}, "uniaxial_stress_along_[1 0 0]_unless_another_is_named": {"strain_%": [-1.0, 0.0, 1.0], "stress_GPa": [-5.12, 0.0, 4.87], "volume_change_per_unit_strain": 0.71, "band_gap_eV": [3.04, 3.146, 3.068], "rise_of_the_valence_top_beyond_its_mean_slope_meV": [55, 0, 50], "charge_+1": {"change_in_formation_energy_meV": [271, 0, -173], "the_same_at_the_conduction_band_meV": [165, 0, -251], "mean_distance_from_V_to_its_3_nearest_C_Å": [1.896, 1.901, 1.908], "mean_distance_from_Si_to_its_3_nearest_Si_Å": [2.196, 2.201, 2.206]}, "charge_0": {"direction": ["[1 1 0]", null, "[1 0 0]"], "change_in_formation_energy_meV": [214, 0, -223], "mean_distance_from_V_to_its_3_nearest_C_Å": [1.942, 1.949, 1.956], "mean_distance_from_Si_to_its_3_nearest_Si_Å": [2.18, 2.185, 2.19]}, "charge_-1": {"change_in_formation_energy_meV": [158, 0, -272], "mean_distance_from_V_to_its_3_nearest_C_Å": [1.993, 2.001, 2.009], "mean_distance_from_Si_to_its_3_nearest_Si_Å": [2.17, 2.174, 2.179]}, "(+1/0)_above_the_valence_band_eV": [1.328, 1.385, 1.335], "(0/-1)_above_the_valence_band_eV": [2.178, 2.234, 2.185]}}, "run_times": ["HSE06 relaxation and search for lower states of the perfect supercell, in the DFT code (400 atoms): 36 s on one H200.", "HSE06 relaxation and search for lower states, in the DFT code, 3 runs (400 atoms): 57 to 65 s each on one H100.", "HSE06 relaxations and searches for lower states under strain of the perfect supercell, in the DFT code, 3 runs (400 atoms): 63 to 113 s each on one H200.", "HSE06 relaxations and searches for lower states under strain, in the DFT code, 3 runs (400 atoms): 257 to 386 s each on one H100.", "HSE06 relaxations and searches for lower states under strain of the perfect supercell, in the DFT code (400 atoms): 61 s on one H100.", "DD-r²SCAN relaxation and search for lower states of the perfect supercell, in the DFT code (400 atoms): 45 s on one H100.", "DD-r²SCAN relaxation and search for lower states, in the DFT code, 3 runs (400 atoms): 56 to 89 s each on one H100.", "r²SCAN relaxation and search for lower states of the perfect supercell, in the DFT code (400 atoms): 122 s on 16 vCPUs (AMD EPYC).", "r²SCAN relaxation and search for lower states, in the DFT code, 3 runs (400 atoms): 333 to 665 s each on 16 vCPUs (AMD EPYC 9755, Intel Xeon 6975P-C)."]}